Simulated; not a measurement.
{"material": "I4/mmm MoSi₂(001) on C2/m CuNbO₃(110)", "family": "metals on semiconductors and insulators", "design": {"substrate": "CuNbO3", "film": "MoSi2", "fit": 1}, "method": "One abrupt interface between two stoichiometric slabs in vacuum, at 0 K, with the film strained to the substrate. Each crystal was relaxed beforehand in r²SCAN+rVV10 in VASP. The learned potential PET-MAD ranked its faces and endings, and with D3 chose the arrangement, and but for a ferromagnet set the film's thinning and inner displacements and each slab's far face, which DFT holds as they are. r²SCAN+rVV10 in our DFT code (PAW, 480 eV, dipole correction) relaxed up to 6 Å on each side of the interface, and the same atoms of each slab alone, for up to three pairs of endings. The values are those of the pair with the highest work of separation less what its two cuts cost in the potential. Band edges are those of the unstrained bulk crystals in HSE06, plus any spin–orbit shift from r²SCAN in VASP, lined up by the atoms' potentials in each slab's middle, and followed to the interface along any field there.", "check_against_measurements": {"summary": "The barriers were compared with published measurements on 249 pairs, whatever face was measured and with a pair's two barriers related by its measured gap, and were 0.45 eV off for electrons and 0.53 for holes (root mean square), with the largest misses on wide gaps. Their differences between two substrates under one metal beat predicting none, though for electrons only narrowly without the gaps of over 5 eV, but those between two metals on one substrate didn't: they were 0.44 eV off against 0.38, though 70% of those measured at 0.2 eV or more had the right sign. The works were compared with those of 62 pairs, mostly from liquid drops on ceramics or glass and then raised by 28% (the median by which the solid metals' calculated surface energies exceed their liquids' measured surface tensions), and were 0.76 J/m² too high on average, most of all on nitrides, SiC and diamond, and their differences were worse than predicting none (1.04 against 0.54 J/m²). The dipole is unchecked. Where two metals' barriers were calculated to differ by 0.65 eV or more, the measured difference was typically a third of that, so a ranking of metals is the calculation's, and may not hold in real contacts. The 25 electron barriers that were calculated at 0.6 eV or less, with 1.5 eV or more for holes, were 0.5 eV too low on average. About a fifth of the library was added after this comparison: most of its magnets, ordered alloys and semimetals, every crystal of over 24 atoms, and those with Pr, Nd or a noble gas. Eleven electron barriers with those metals, seven of them Cr's, were then 0.77 eV off, or 0.43 without Cr on BN, which was 2.2 eV too low. Three more were stopped unfinished.", "properties": {"electron barrier": {"bar": "missed, with an error in a change of substrate of 0.63 eV, against a bar of 0.40 and 1.31 for predicting no change", "least_change_taken_as_resolved": "0.65 eV"}, "hole barrier": {"bar": "missed, with an error in a change of substrate of 0.80 eV, against a bar of 0.40 and 1.71 for predicting no change", "least_change_taken_as_resolved": "0.8 eV"}}, "failed": {"a barrier's change between two metals on one substrate": "an error of 0.44 eV, against a bar of 0.40 and 0.38 for predicting no change", "work of separation": "an error in a change of 1.04 J/m², against a bar of 0.45 and 0.54 for predicting no change"}}, "warnings": ["Nothing tests whether the two crystals would react, or whether this interface could be grown. Other faces, endings or oxygen contents can give very different values."], "caution": "Some of these results are doubtful; see the notes after them.", "substrate": {"formula": "CuNbO3", "space_group": "C2/m", "lattice_lengths_A": [9.458, 8.445, 6.685], "face": "(110)", "cells_in_the_ending": 1, "outer_planes_before_relaxing": "O, CuO at 0.5 Å, CuNbO at 0.9 Å, NbO at 1.2 Å", "hse06_gap_eV": 2.24, "spin_orbit_coupling_included": true, "bare_ionisation_energy_eV": 6.62, "bare_electron_affinity_eV": 4.38}, "film": {"formula": "MoSi2", "space_group": "I4/mmm", "lattice_lengths_A": [3.198, 3.198, 7.817], "face": "(001)", "cells_in_the_ending": 1, "outer_planes_before_relaxing": "Si, Mo at 1.3 Å, Si at 2.6 Å", "bare_work_function_eV": 4.61}, "fit": "4 cells of MoSi₂(001) on 1 of CuNbO₃(110), with [010] along [1-10], in 42.4 Å² and 116 atoms; the film is strained by +4.8% and −1.2% in the plane and −0.1% along its normal", "values": {"electron_barrier_eV": 0.7, "hole_barrier_eV": 1.54, "work_of_separation_J_per_m2": 1.87, "shortest_distance_across_A": 1.67, "interface_dipole_eV": -0.47}, "standard_errors": {}, "definitions": {"electron_barrier_eV": "The substrate's conduction edge less the Fermi level.", "hole_barrier_eV": "The Fermi level less the substrate's valence edge.", "work_of_separation_J_per_m2": "The energy to part the interface into two relaxed slabs, with the film still strained.", "shortest_distance_across_A": "The shortest distance between an atom of the substrate and one of the film.", "interface_dipole_eV": "How far joining raises the film's levels against the substrate's, from where a common vacuum level puts them."}, "search": ["the learned potential PET-MAD, with D3's dispersion, relaxed 32 placings of 2 pairs of endings, and has a work of separation of 1.89 J/m² for this one", "CuNbO₃ ends, before relaxing and in one cell of its face, in O, CuO at 0.5 Å, CuNbO at 0.9 Å, NbO at 1.2 Å", "MoSi₂ ends, before relaxing and in one cell of its face, in Si, Mo at 1.3 Å, Si at 2.6 Å"], "other_endings": ["in the same DFT with CuNbO₃ ending in O, O at 0.9 Å, CuNbO at 1.4 Å, NbO at 1.7 Å, which ranks 0.33 J/m² behind: electron barrier 0.93 eV, hole barrier 1.31 eV, dipole −1.12 eV and work of separation 1.48 J/m²"], "bonding": "shortest distance across 1.67 Å (Si–O, the film's atom first); contacts within 1.17 times their covalent radii and 0.7 Å of both atoms' shortest: Si–O 4.7 per nm² at 1.67–1.68 Å, Si–Cu 9.4 per nm² at 2.24–2.43 Å, Si–Nb 2.4 per nm² at 2.81 Å, Mo–Cu 4.7 per nm² at 2.82–2.94 Å", "structure": {"cell_A": [[6.34, 0.0, 0.0], [0.178, 6.682, 0.0], [0.0, 0.0, 50.4]], "symbols": "O O Cu Nb O Cu Nb O O O O O O Nb Cu O Nb Cu O O O O Cu Nb O Cu Nb O O O O O O Nb Cu O Nb Cu O O O O Cu Nb O Cu Nb O O O O O O Nb Cu O Nb Cu O O O O Cu Nb O Cu Nb O O O O O O Nb Cu O Nb Cu O O Si Mo Si Si Mo Si Si Mo Si Si Mo Si Si Mo Si Si Mo Si Si Mo Si Si Mo Si Si Mo Si Si Mo Si Si Mo Si Si Mo Si", "substrate_atoms": 80, "positions_from_the_learned_potential_A": [[2.15, 4.81, 6.99], [4.49, 3.45, 7.42], [2.86, 6.42, 7.42], [2.48, 3.26, 7.88], [0.74, 2.47, 7.64], [5.19, 5.12, 7.53], [5.35, 1.79, 8.16], [3.36, 1.39, 7.83], [5.73, 0.06, 7.77], [2.53, 3.65, 9.68], [5.35, 2.05, 10.04], [1.98, 6.18, 11.0], [4.55, 4.63, 11.34], [2.53, 4.52, 11.43], [2.63, 0.95, 11.64], [0.78, 3.62, 11.72], [5.43, 2.86, 11.77], [5.24, 6.21, 12.04], [3.38, 2.52, 12.2], [5.88, 1.11, 12.61], [2.69, 4.68, 13.44], [5.2, 3.28, 13.83], [3.49, 6.26, 14.01], [3.15, 2.92, 14.3], [1.44, 2.17, 14.34], [5.91, 4.86, 14.43], [6.04, 1.32, 14.63], [4.01, 1.16, 14.7], [0.35, 6.34, 15.1], [3.31, 3.71, 15.98], [5.97, 2.22, 16.37], [2.77, 6.28, 17.25], [5.27, 4.78, 17.65], [3.24, 4.61, 17.72], [3.38, 1.07, 17.92], [1.5, 3.76, 18.01], [6.14, 3.01, 18.05], [5.97, 6.36, 18.34], [4.08, 2.65, 18.52], [0.25, 1.26, 18.91], [3.4, 4.83, 19.74], [5.91, 3.43, 20.13], [4.21, 6.41, 20.31], [3.86, 3.07, 20.6], [2.16, 2.32, 20.64], [0.28, 5.01, 20.73], [0.42, 1.47, 20.93], [4.72, 1.31, 21.0], [1.07, 6.48, 21.39], [4.03, 3.86, 22.28], [0.34, 2.37, 22.67], [3.48, 6.43, 23.55], [5.99, 4.93, 23.94], [3.95, 4.76, 24.01], [4.09, 1.22, 24.22], [2.22, 3.91, 24.31], [0.51, 3.16, 24.35], [0.34, 6.51, 24.64], [4.8, 2.8, 24.81], [0.97, 1.41, 25.21], [4.12, 4.98, 26.04], [0.29, 3.57, 26.44], [4.92, 6.57, 26.59], [4.59, 3.24, 26.93], [2.87, 2.49, 27.01], [1.04, 5.15, 26.96], [1.15, 1.55, 27.17], [5.46, 1.46, 27.29], [1.89, 6.59, 27.63], [4.75, 4.05, 28.61], [1.0, 2.44, 28.99], [3.93, 0.09, 29.96], [0.2, 5.06, 30.33], [4.5, 5.08, 30.28], [3.54, 0.58, 31.83], [2.79, 4.25, 30.46], [1.1, 3.33, 30.53], [0.52, 5.9, 32.03], [5.72, 2.79, 31.52], [2.04, 2.09, 31.7], [5.36, 5.74, 43.41], [3.64, 0.73, 42.2], [5.36, 5.74, 40.94], [0.56, 4.07, 39.65], [5.36, 5.74, 38.38], [3.64, 0.73, 37.09], [5.37, 5.74, 35.74], [3.66, 0.78, 34.54], [4.94, 5.66, 33.14], [2.19, 5.74, 43.41], [0.47, 0.73, 42.2], [2.19, 5.74, 40.94], [3.73, 4.07, 39.65], [2.19, 5.74, 38.38], [0.46, 0.73, 37.08], [2.18, 5.74, 35.79], [0.45, 0.71, 34.52], [2.36, 5.77, 33.29], [5.27, 2.4, 43.41], [3.73, 4.07, 42.2], [5.27, 2.4, 40.94], [0.47, 0.73, 39.65], [5.27, 2.4, 38.38], [3.73, 4.07, 37.09], [5.3, 2.4, 35.78], [3.72, 4.02, 34.55], [5.38, 2.46, 33.14], [2.1, 2.4, 43.41], [0.56, 4.07, 42.2], [2.1, 2.4, 40.94], [3.64, 0.73, 39.65], [2.1, 2.4, 38.38], [0.55, 4.07, 37.08], [2.05, 2.39, 35.83], [0.57, 4.08, 34.54], [2.08, 2.35, 33.35]], "relaxed_positions_A": [[2.15, 4.81, 6.99], [4.49, 3.45, 7.42], [2.86, 6.42, 7.42], [2.48, 3.26, 7.88], [0.74, 2.47, 7.64], [5.19, 5.12, 7.53], [5.35, 1.79, 8.16], [3.36, 1.39, 7.83], [5.73, 0.06, 7.77], [2.53, 3.65, 9.68], [5.35, 2.05, 10.04], [1.98, 6.18, 11.0], [4.55, 4.63, 11.34], [2.53, 4.52, 11.43], [2.63, 0.95, 11.64], [0.78, 3.62, 11.72], [5.43, 2.86, 11.77], [5.24, 6.21, 12.04], [3.38, 2.52, 12.2], [5.88, 1.11, 12.61], [2.69, 4.68, 13.44], [5.2, 3.28, 13.83], [3.49, 6.26, 14.01], [3.15, 2.92, 14.3], [1.44, 2.17, 14.34], [5.91, 4.86, 14.43], [6.04, 1.32, 14.63], [4.01, 1.16, 14.7], [0.35, 6.34, 15.1], [3.31, 3.71, 15.98], [5.97, 2.22, 16.37], [2.77, 6.28, 17.25], [5.27, 4.78, 17.65], [3.24, 4.61, 17.72], [3.38, 1.07, 17.92], [1.5, 3.76, 18.01], [6.14, 3.01, 18.05], [5.97, 6.36, 18.34], [4.08, 2.65, 18.52], [0.25, 1.26, 18.91], [3.4, 4.83, 19.74], [5.91, 3.43, 20.13], [4.21, 6.41, 20.31], [3.86, 3.07, 20.6], [2.16, 2.32, 20.64], [0.28, 5.01, 20.73], [0.42, 1.47, 20.93], [4.72, 1.31, 21.0], [1.07, 6.48, 21.39], [4.03, 3.86, 22.28], [0.34, 2.37, 22.67], [3.48, 6.43, 23.55], [5.99, 4.93, 23.94], [3.95, 4.76, 24.01], [4.09, 1.22, 24.22], [2.22, 3.91, 24.31], [0.51, 3.16, 24.35], [0.34, 6.51, 24.64], [4.8, 2.8, 24.81], [0.97, 1.41, 25.21], [4.12, 4.98, 26.04], [0.29, 3.58, 26.43], [4.92, 6.56, 26.58], [4.6, 3.25, 26.96], [2.86, 2.51, 27.01], [1.04, 5.15, 26.97], [1.16, 1.57, 27.18], [5.45, 1.45, 27.26], [1.9, 6.6, 27.58], [4.77, 4.02, 28.63], [0.96, 2.37, 28.99], [3.9, 0.05, 29.91], [0.21, 5.07, 30.3], [4.49, 5.07, 30.34], [3.38, 0.59, 31.74], [2.77, 4.21, 30.37], [1.09, 3.34, 30.51], [0.5, 5.92, 32.02], [5.73, 2.83, 31.57], [2.03, 2.14, 31.74], [5.38, 5.79, 43.44], [3.66, 0.78, 42.22], [5.38, 5.79, 40.96], [0.58, 4.12, 39.67], [5.38, 5.79, 38.4], [3.67, 0.78, 37.12], [5.38, 5.79, 35.75], [3.67, 0.83, 34.53], [4.85, 5.74, 33.04], [2.21, 5.79, 43.44], [0.49, 0.78, 42.22], [2.21, 5.79, 40.96], [3.75, 4.12, 39.67], [2.21, 5.79, 38.4], [0.48, 0.77, 37.11], [2.21, 5.8, 35.79], [0.47, 0.76, 34.53], [2.36, 5.82, 33.28], [5.29, 2.45, 43.44], [3.75, 4.12, 42.22], [5.29, 2.45, 40.96], [0.49, 0.78, 39.67], [5.29, 2.45, 38.4], [3.75, 4.12, 37.11], [5.31, 2.44, 35.8], [3.75, 4.09, 34.53], [5.38, 2.51, 33.19], [2.12, 2.45, 43.44], [0.58, 4.12, 42.22], [2.12, 2.45, 40.96], [3.66, 0.78, 39.67], [2.12, 2.45, 38.4], [0.57, 4.13, 37.11], [2.05, 2.43, 35.84], [0.58, 4.12, 34.56], [2.1, 2.4, 33.38]], "largest_force_eV_per_A": 0.073}, "notes_on_the_results": {"known_limit": "The crystals have begun to react or mix, which the values include, where atoms have lost at least half of their shortest bonds to their own crystal and are bonded to the other: 1 Cu of CuNbO₃ (from O to Si) and 1 O of CuNbO₃ (from Cu to Si). Against measurements of liquid metals on crystals with a gap, this method's works of separation did worse than predicting no change. They are those of ideal, clean faces, and can be many times the measured ones, above all on diamond, SiC and nitrides. Where a line on other endings gives only their values, their warnings weren't printed. Such an ending may have a field, charge in its bands, next to no gap or rearranged atoms, as about half of those in a test of junctions did.", "warnings": ["The slab of CuNbO₃ carries a field, by which its levels are put 0.22 eV higher at the interface than in its middle. The values are less sure for that.", "Alone, the slab of CuNbO₃ has states deep in its gap, as a face that isn't fully reconstructed does. Its bare levels, the dipole and the work may therefore be far from a real surface's.", "The interface has rearranged, moving an atom of Cu in CuNbO₃ by 2.0 Å. The work includes that, and another search could end elsewhere."]}, "run_times": ["structure search with the learned potential PET-MAD and D3 (116 atoms): 238 s on 16 vCPUs (AMD EPYC).", "r²SCAN+rVV10 potentials and edges of a bulk crystal in our DFT code (20 atoms): 20 s on 16 vCPUs (Intel Xeon).", "HSE06 band edges of a bulk crystal in our DFT code (20 atoms): 8 s on 60 vCPUs (AMD EPYC).", "r²SCAN+rVV10 relaxation of a slab in our DFT code, 5 runs (36 to 116 atoms): 63 to 1,607 s each on 16 vCPUs (AMD EPYC, Intel Xeon).", "r²SCAN+rVV10 single point of a slab in our DFT code, 5 runs (36 to 116 atoms): 34 to 900 s each on 16 vCPUs (AMD EPYC)."]}